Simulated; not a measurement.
{"formula": "TeS", "space_group": "P1", "property": "Bader charges", "method": {"name": "r²SCAN+rVV10, with Bader's analysis of the density", "program": "our DFT code", "known_error": "In our tests on over 100 crystals, our DFT code's and VASP's mean charges of an element differed by 0.01 e in the median, and by about 0.3 e at most, in perchlorates, where our DFT code's match a calculation with all the electrons."}, "notes": ["Sites are numbered by element in the order of the structure's list, and are given only where an element's atoms differ by 0.05 e or more.", "A Bader charge is not an oxidation state: in a salt it's usually smaller, and in an alloy it also counts how the atoms share the space.", "Our own script averages the atoms' charges, and gives any maximum of the density on a bond between two like atoms of a non-metal or metalloid to those atoms.", "The values leave out spin–orbit coupling.", "The remaining notes are on the crystal's structure and ground state.", "Without spin–orbit coupling, a narrow gap in r²SCAN+rVV10 of a compound of Sb, Te, Hg or Tl can be too wide as well as too narrow.", "With spin–orbit coupling a gap in r²SCAN+rVV10 is usually too narrow, so it needn't be nearer the real one than the gap without."], "structure": {"cell": {"a": 4.274, "b": 4.384, "c": 10.332, "alpha": 89.4, "beta": 89.12, "gamma": 62.41}, "sites": [["Te", "1a", 0, 0, 0], ["Te", "1a", 0.0013, 1.0016, 0.524], ["Te", "1a", 0.7335, 0.7283, 0.3352], ["S", "1a", 0.5356, 0.1928, 0.1678], ["S", "1a", 0.5262, 0.2045, 0.6948], ["S", "1a", 0.725, 0.8136, 0.8319]], "relaxed_in": "r²SCAN+rVV10", "starting_structure": "a guess, made by putting other elements into another crystal's structure, and relaxing or resizing it with learned potentials"}, "values": {"mean_charges_e": {"Te": 0.39, "S": -0.39}, "charges_of_unlike_sites_e": {"Te1": 0.6, "Te2": 0.29, "Te3": 0.29, "S1": -0.6, "S2": -0.3, "S3": -0.29}, "mean_basin_volumes_Å3": {"Te": 32.1, "S": 25.1}}, "ground_state": {"method": "r²SCAN+rVV10", "program": "our DFT code", "energy_above_hull_meV_per_atom": 38, "magnetic_order": "none"}, "run_times": {"this_property": ["Our DFT code, r²SCAN+rVV10 single point with Bader charges (6 atoms, 252 k-points): 12 s on 16 vCPUs (AMD EPYC)."]}}